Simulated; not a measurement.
{"formula": "HfV2Ru5B2", "space_group": "P4/mbm", "property": "magnetic ground state among collinear orders", "method": {"name": "r²SCAN", "program": "dft", "known_error": "On metals of V to Ni other than oxides and halides in our tests, it told rightly whether a magnet has a net moment or is an antiferromagnet in 82 of 96, made strong magnets' net moments 14% too large on average, and gave moments to 13 of 22 that have no magnetic order. Its competing phases and elements may have used any of our builds. Put on one zero, their energies agreed within 0.13 meV per atom in nine of ten, but about one magnetic run in fifty ended in another state."}, "notes": ["The moments are spins alone, and a site's is that within a sphere whose radius is about 0.4 of its atom's shortest bond.", "A label such as Ru2 counts that element's sites, in the structure's order.", "The values with spin–orbit coupling rest on a further run, with no atom moved and the spins started along c. All the others leave it out.", "Plain r²SCAN's moments in the antiferromagnetic metals that we tested were about right where the measured ones are large, but 1 to 2 μB too high where those are about 2 μB or less. Plain r²SCAN also gives moments, small or large, to many metals that have no magnetic order."], "caution": "Some of these results are doubtful; see the notes after them.", "values": {"magnetic_order": "antiferromagnetic", "kind_of_order_is_decided_in_this_method": false, "net_moment_μB_per_formula_unit": 0.0, "site_moments_μB": {"V": [0.73, -0.73], "Ru2": [0.07, -0.07, 0.03, -0.03]}, "with_spin_orbit": {"sizes_of_spin_moments_μB": {"V": 0.76}}, "without_it_on_the_same_k_points": {"sizes_of_spin_moments_μB": {"V": 0.76}}, "list_of_orders": [{"order": "the ground state's order (spins opposed in all of the V–V pairs at 4.66 Å, half at 4.84 Å and all at 6.84 Å)", "energy_meV_per_magnetic_atom": -8.0}, {"order": "spins opposed in half of the V–V pairs at 4.66 Å, half at 4.84 Å and half at 6.84 Å", "energy_meV_per_magnetic_atom": -5.5}, {"order": "spins opposed in none of the V–V pairs at 4.66 Å, all at 4.84 Å and none at 6.84 Å", "energy_meV_per_magnetic_atom": -5.1}, {"order": "spins opposed in all of the V–V pairs at 4.66 Å, half at 4.84 Å and none at 6.84 Å", "energy_meV_per_magnetic_atom": -4.4}, {"order": "parallel spins", "energy_meV_per_magnetic_atom": 0}]}, "structure": {"cell": {"a": 9.29, "c": 2.985}, "sites": [["Hf", "2a", 0, 0, 0], ["V", "4g", 0.1773, 0.6773, 0], ["Ru", "2c", 0, 0.5, 0.5], ["Ru", "8j", 0.0757, 0.2195, 0.5], ["B", "4g", 0.3784, 0.8784, 0]], "relaxed_in": "r²SCAN", "starting_structure": "a guess, made by putting other elements into a known structure and scaling its cell"}, "ground_state": {"method": "r²SCAN", "program": "dft", "energy_above_hull_meV_per_atom": 205}, "notes_on_the_results": {"notes": ["By their coarse meshes of k-points, the list's energies can be several meV off.", "The magnetic order is undecided, since the lowest states are too close to rank with confidence. One of them has a net moment of 0.4 μB per formula unit, and the values are for another. Spins are parallel out to 2.99 Å, and opposed in all of the V–V pairs at 4.66 Å and in half at 4.84 Å. The spins form alternating (100) layers, 1.4 to 3.3 Å apart.", "This is the lowest state found from 12 collinear starts. The list's distances and energies, per V, are from rougher runs with fewer k-points, on the structure relaxed from parallel spins. With the two compared states relaxed and with the full k-points, this state lies 6.5 meV per V below parallel spins. The list leaves out further states, from −3.9 up."]}}